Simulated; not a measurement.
{"formula": "MgNb2S4", "space_group": "Pnnm", "property": "phonon spectrum", "method": {"name": "harmonic phonons by finite displacements in r²SCAN", "program": "The DFT code for the forces and phonopy 4.13 for the interpolation, with our own scripts for the force constants and sums", "known_error": "In our tests of r²SCAN on insulators without moments, the highest optical frequency at Γ, without any longitudinal shift, was typically 1.3% from the measured one (91 crystals) and the entropy at 298 K 1.2% (62), with nine in ten within about 6 and 4%, but one soft polar mode was 30% too low."}, "notes": ["The force constants are from frozen waves at 8 distinct wavevectors, on a superlattice that is at least 6 Å across.", "The LO–TO splitting is from Born charges and ε∞ found by perturbation theory with r²SCAN.", "The optical frequencies at Γ are without the shift of the longitudinal modes.", "On a superlattice under 10 Å across the displacements may be off by 5% or more, since it has few of the long waves on which they rest.", "The sums over the modes are given whether or not the crystal survives to each temperature, and leave out anharmonicity and thermal expansion.", "An instability between the calculated wavevectors could be missed, as could a weak one to a uniform strain.", "The Debye temperature is that of a Debye spectrum with the same mean frequency, and can lie far from the usual one, which rests on the sound waves.", "The dispersion's lines are in the reciprocal axes of the conventional cell, and run from Γ up to the wave that doubles the primitive cell. A point with * is interpolated, which is least sure for the lowest branches, and can make a real mode imaginary. At ζ = 0 the longitudinal modes have their shift for that direction. On a superlattice under 10 Å across, a low mode with * can be off by half or more, as one was in our test of HfVGe.", "Wavevectors q are in the reciprocal axes of the conventional cell."], "structure": {"cell": {"a": 5.802, "b": 12.895, "c": 3.386}, "sites": [["Mg", "2a", 0, 0, 0], ["Nb", "4g", 0.0077, 0.2519, 0], ["S", "4g", 0.3273, 0.8714, 0], ["S", "4g", 0.3261, 0.6275, 0]], "relaxed_in": "r²SCAN", "starting_structure": "a guess, made by putting other elements into another crystal's structure, and relaxing or resizing it with learned potentials"}, "values": {"has_imaginary_modes": false, "highest_frequency_cm-1": 437, "optical_frequencies_at_gamma_cm-1": [60, 63, 101, 136, 153, 167, 177, 177, 180, 185, 205, 215, 216, 272, 273, 273, 276, 282, 290, 292, 294, 308, 314, 334, 336, 337, 339, 344, 352, 352, 354, 359, 362, 368, 370, 398, 416, 423, 434], "highest_longitudinal_frequency_at_gamma_cm-1": 437, "frequencies_at_zone_boundary_cm-1": {"q = (0, 1/2, 0)": [40, 40, 42, 42, 69, 69, 145, 145, 173, 173, 183, 183, 189, 189, 218, 218, 275, 275, 278, 278, 287, 287, 301, 301, 308, 308, 334, 334, 341, 341, 351, 351, 352, 352, 362, 362, 371, 371, 413, 413, 436, 436], "q = (1/2, 1/2, 0)": [89, 89, 103, 103, 119, 119, 120, 120, 160, 160, 169, 169, 182, 182, 219, 219, 259, 259, 283, 283, 295, 295, 302, 302, 324, 324, 326, 326, 331, 331, 345, 345, 349, 349, 370, 370, 372, 372, 394, 394, 402, 402], "q = (1/2, 0, 0)": [99, 99, 103, 103, 109, 109, 121, 121, 159, 159, 169, 169, 181, 181, 221, 221, 258, 258, 282, 282, 295, 295, 307, 307, 319, 319, 323, 323, 334, 334, 344, 344, 349, 349, 367, 367, 375, 375, 395, 395, 400, 400], "q = (1/2, 1/2, 1/2)": [136, 136, 153, 153, 170, 170, 180, 180, 194, 194, 198, 198, 205, 205, 240, 240, 263, 263, 288, 288, 293, 293, 299, 299, 305, 305, 337, 337, 338, 338, 347, 347, 355, 355, 357, 357, 364, 364, 378, 378, 381, 381], "q = (1/2, 0, 1/2)": [138, 138, 151, 151, 173, 173, 176, 176, 189, 189, 204, 204, 205, 205, 237, 237, 266, 266, 289, 289, 294, 294, 295, 295, 308, 308, 337, 337, 337, 337, 345, 345, 352, 352, 363, 363, 368, 368, 368, 368, 384, 384], "q = (0, 0, 1/2)": [159, 159, 160, 160, 163, 163, 178, 178, 181, 181, 193, 193, 206, 206, 237, 237, 270, 270, 292, 292, 293, 293, 308, 308, 313, 313, 332, 332, 334, 334, 343, 343, 353, 353, 357, 357, 362, 362, 374, 374, 377, 377], "q = (0, 1/2, 1/2)": [159, 159, 161, 161, 162, 162, 175, 175, 185, 185, 193, 193, 207, 207, 235, 235, 272, 272, 287, 287, 299, 299, 310, 310, 310, 310, 327, 327, 335, 335, 343, 343, 354, 354, 359, 359, 365, 365, 370, 370, 378, 378]}, "dispersion_cm-1": {"(ζ, 0, 0)": {"ζ = 0": [0, 0, 0, 60, 63, 101, 136, 153, 167, 177, 177, 180, 185, 205, 215, 222, 272, 273, 273, 278, 282, 290, 292, 294, 308, 314, 334, 336, 337, 339, 344, 352, 352, 354, 359, 362, 370, 371, 398, 416, 423, 434], "ζ = 1/4*": [51, 57, 84, 86, 93, 104, 128, 145, 147, 158, 181, 182, 184, 196, 218, 230, 256, 265, 275, 286, 289, 294, 301, 305, 309, 316, 326, 330, 334, 339, 340, 346, 349, 352, 362, 369, 371, 376, 397, 406, 411, 413], "ζ = 1/2": [99, 99, 103, 103, 109, 109, 121, 121, 159, 159, 169, 169, 181, 181, 221, 221, 258, 258, 282, 282, 295, 295, 307, 307, 319, 319, 323, 323, 334, 334, 344, 344, 349, 349, 367, 367, 375, 375, 395, 395, 400, 400]}, "(0, ζ, 0)": {"ζ = 0": [0, 0, 0, 60, 63, 101, 136, 153, 168, 177, 177, 180, 185, 205, 216, 216, 272, 273, 276, 282, 290, 292, 294, 297, 308, 314, 334, 336, 337, 339, 344, 352, 352, 359, 362, 367, 368, 375, 398, 423, 434, 437], "ζ = 1/4*": [21, 22, 36, 54, 58, 93, 139, 151, 169, 176, 181, 181, 185, 199, 216, 218, 273, 273, 279, 280, 284, 292, 295, 302, 306, 313, 334, 335, 338, 342, 343, 352, 352, 360, 361, 363, 369, 373, 404, 420, 435, 437], "ζ = 1/2": [40, 40, 42, 42, 69, 69, 145, 145, 173, 173, 183, 183, 189, 189, 218, 218, 275, 275, 278, 278, 287, 287, 301, 301, 308, 308, 334, 334, 341, 341, 351, 351, 352, 352, 362, 362, 371, 371, 413, 413, 436, 436]}, "(0, 0, ζ)": {"ζ = 0": [0, 0, 0, 60, 63, 101, 136, 153, 167, 177, 177, 185, 189, 205, 215, 216, 272, 273, 273, 276, 282, 290, 292, 294, 310, 314, 334, 336, 337, 339, 344, 352, 353, 354, 359, 362, 368, 370, 398, 416, 423, 434], "ζ = 1/4*": [89, 96, 107, 108, 131, 139, 159, 177, 181, 188, 200, 200, 201, 211, 227, 237, 241, 260, 272, 282, 285, 290, 303, 307, 311, 314, 327, 331, 338, 341, 346, 347, 350, 351, 361, 362, 363, 364, 389, 392, 393, 396], "ζ = 1/2": [159, 159, 160, 160, 163, 163, 178, 178, 181, 181, 193, 193, 206, 206, 237, 237, 270, 270, 292, 292, 293, 293, 308, 308, 313, 313, 332, 332, 334, 334, 343, 343, 353, 353, 357, 357, 362, 362, 374, 374, 377, 377]}}, "density_of_states": {"bin_width_cm-1": 25, "percent_of_modes": [0, 0, 1, 3, 3, 6, 8, 9, 6, 4, 4, 10, 9, 16, 13, 7, 2, 0]}, "mean_frequency_cm-1": 269, "mean_frequency_by_element_cm-1": {"Mg": 241, "Nb": 221, "S": 299}, "debye_temperature_of_the_mean_frequency_K": 515, "widest_gap_cm-1": 0, "zero_point_energy_meV_per_atom": 49.9, "vibrational_free_energy_meV_per_atom": {"50 K": 50, "100 K": 48, "200 K": 39, "298 K": 20, "600 K": -77, "1000 K": -264}, "vibrational_entropy_J_per_K_mol_atoms": {"50 K": 0.9, "100 K": 4.6, "200 K": 14.3, "298 K": 22.2, "600 K": 38.3, "1000 K": 50.8}, "isochoric_heat_capacity_J_per_K_mol_atoms": {"50 K": 2.5, "100 K": 9.2, "200 K": 18.2, "298 K": 21.5, "600 K": 24.0, "1000 K": 24.6}, "isochoric_specific_heat_at_298_K_J_per_g_K": 0.444, "mean_on_site_force_constant_N_per_m": {"Mg": 89, "Nb": 320, "S": 181}, "rms_displacement_along_one_axis_at_298_K_Å": {"Mg": 0.088, "Nb": 0.06, "S": 0.071}, "rms_displacement_along_one_axis_at_0_K_Å": {"Mg": 0.056, "Nb": 0.032, "S": 0.045}, "rms_displacement_by_axis_at_298_K_Å": {"Mg": {"a": 0.099, "b": 0.077, "c": 0.087}, "Nb": {"a": 0.059, "b": 0.061, "c": 0.06}, "S": {"a": 0.071, "b": 0.07, "c": 0.071}}}, "ground_state": {"method": "r²SCAN", "program": "dft", "energy_above_hull_meV_per_atom": 0, "magnetic_order": "none"}, "notes_on_the_results": {"notes": ["The zone's boundary is listed only where a wave doubles the cell. The softest mode there has 58% of its kinetic energy on Nb and 37% on S, and moves the atoms mostly along c.", "The spectrum has no gap wider than 6 cm⁻¹.", "The remaining notes are on the crystal's structure and ground state.", "At its size, the gap in r²SCAN is typically 20 to 40% too narrow, by our tests, and can be under half the real one."]}, "run_times": {"this_property": ["r²SCAN single point (14 atoms, 192 k-points): 29 s on 4 vCPUs (AMD EPYC).", "r²SCAN single point, 62 runs: from 13 s (14 atoms, 192 k-points) to 59 s (28 atoms, 96 k-points) on 16 vCPUs (AMD EPYC), summing to 33 min.", "r²SCAN DFPT permittivity and Born charges with their ground state (14 atoms, 100 k-points, further k-points of its own for the field's response): 35 s on 16 vCPUs (AMD EPYC).", "phonopy, phonon spectrum and thermal properties from given force constants (14 atoms): 3 s on 4 vCPUs (AMD EPYC).", "phonopy, phonon density of states from given force constants (14 atoms): 2 s on 4 vCPUs (AMD EPYC).", "phonopy, phonon dispersion from given force constants (14 atoms): 2 s on 4 vCPUs (AMD EPYC).", "Together these used 9.1 vCPU-hours."]}}